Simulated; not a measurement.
{"property": "cleavage with guests", "host": "Si", "host_structure": "diamond-cubic", "plane": "(1 0 0)", "guest": "As on Si sites", "coverage": "1.69 per nm², which is 1 in 4 of the plane's own cells", "series": ["The cleavage of diamond-cubic Si on (1 0 0), with guests on Si sites, 1 in 4 cells", "The cleavage of diamond-cubic Si on (1 0 0), with As on Si sites"], "definition": "The guests lie in an ordered sheet at the cut. The work of separation is the energy to part the crystal at a cut, per unit area, and so is the sum of the two new faces' energies. The rigid one moves the two sides apart with no atom relaxed, and the traction is its slope with the opening. The relaxed work's change for each guest is the guest's energy on the new face less that in the crystal, which is the segregation energy in Rice and Wang's theory of embrittlement. A negative one weakens the crystal. The number of guests is fixed, as in a fast fracture, and every cell is neutral. The relaxed work takes them from their lowest form in the crystal to their lowest on a face, and the rigid one parts the crystal as it has relaxed around them. The rigid values are those of one cut. The cut one layer further along, or one that leaves the guests on the other half, can be weaker. Other defects of the same atoms in the crystal, such as an interstitial guest beside a vacancy, weren't searched, and may be lower. The z axis is the plane's normal, so a slab's upper face is (1 0 0).", "method": "r²SCAN in VASP 6.6.1 (a patched build), on 56 sites that are 19.0 Å thick, in a cell of 7.69 × 7.69 Å, with about 12.5 Å of vacuum once they're apart. The learned potential PET-MAD ranked the plane's cuts, of which r²SCAN's lowest was taken, and searched the clean faces for a reconstruction in this cell. It then relaxed the guest from the faces' outermost Si sites, and from each sort of Si site in the crystal, in 58 relaxations. r²SCAN relaxed the lowest forms, and every value and structure here is DFT's. In the crystal the plane's lattice and the cell's lean were held, and its height relaxed on the coarser mesh, so the traction at no opening isn't quite zero. Moments were tried with the guest in the crystal and on a face. Proposed forms in which a layer peels off, or a whole dense plane of a clean face slides onto other sites, were left out, since in a metastable crystal they begin another phase. The slab's middle, with 16 of its atoms, was held as in the crystal. The rest was relaxed on 8 k-points, and the energy is on 18 k-points, with Gaussian smearing of 0.1 eV and, where its faces differ, a dipole correction. A relaxation had that only if the slab has a gap and its two vacuum levels differ by over 1 eV. The closed cell has the same points in the plane, and its cut was opened by lengthening its third vector, with fewer points along that as it opens. All values are from plane waves to 600 eV and the PAW datasets Si and As_d. Stresses were corrected for the basis's Pulay stress. Moments, parallel on each face, were tried on the atoms that lose bonds, in the rigid cut and in any low slab with a gap under 0.6 eV. A magnetic state is given if it's over 4 meV lower, so where moments are just setting in, a traction can be too high by a few per cent of the peak. PBEsol and r²SCAN+rVV10 repeated the key energies, and the traction at r²SCAN's peak, as single points on its structures, strained to their own lattices, but for r²SCAN+rVV10, which is on r²SCAN's. HSE06 repeated the relaxed work on the unstrained structures and 4 k-points, with r²SCAN's change to the finer mesh added. The other functionals had the starting moments of r²SCAN's magnetic states, and tried no others. Bader's charges are from critic2. Its grid moves them by up to 0.04 e among the perfect crystal's like atoms, whose mean is given. In Si's buckled faces they make the raised atoms positive, though those are usually held to take the electrons, so they aren't a measure of how the dangling bonds are filled. Neighbours are listed out to 2.87 Å, or to 1.22 times the nearest one's distance if that is more, and gaps are those on the k-mesh. There is no spin–orbit coupling, zero-point motion or temperature.", "known_errors": "Values of this sort haven't been checked against measurements. In a few tests, a finer k-mesh, a thicker slab or single points in a second code, our DFT code, moved a guest's change in the relaxed work by about 0.01 eV, or under 1% of its cell's work. A harder search of 9 random cases moved none by over 0.01 eV. Those forms are included, but a face, or a guest on a site, may have a lower one too. The changes in the rigid work and the traction depend far more on the guest's form, and on how it lies to the cut: with N in AlN, two equally low forms give the first as 0.0 and −1.0 eV. ", "doubts": ["Some of these results are doubtful; see the notes after them."], "change_in_the_relaxed_work_eV_per_guest": {"r2SCAN": -1.68, "PBEsol": -1.23, "r2SCAN+rVV10": -1.63, "HSE06": -1.71}, "agreement_on_that_change": "The methods agree on the sign. They span 0.48 eV, or 31% of their mean size.", "change_in_the_relaxed_work_percent": {"r2SCAN": -15.5, "PBEsol": -12.4, "r2SCAN+rVV10": -13.8, "HSE06": -16.2}, "change_in_the_rigid_work_eV_per_guest": {"r2SCAN": -2.28, "PBEsol": -1.82, "r2SCAN+rVV10": -2.23}, "change_in_the_peak_traction_percent": {"r2SCAN": -6.8, "PBEsol": -5.0, "r2SCAN+rVV10": -6.4}, "agreement_on_the_traction's_change": "The methods agree on the sign. They span 1.8 percentage points, or 30% of their mean size.", "relaxed_work_of_separation_J_per_m2": {"with_guests": {"r2SCAN": 2.47, "PBEsol": 2.34, "r2SCAN+rVV10": 2.76, "HSE06": 2.41}, "clean": {"r2SCAN": 2.93, "PBEsol": 2.68, "r2SCAN+rVV10": 3.2, "HSE06": 2.87}}, "peak_traction_GPa": {"with_guests": {"r2SCAN": 31.4, "PBEsol": 28.6, "r2SCAN+rVV10": 31.7}, "clean": {"r2SCAN": 33.8, "PBEsol": 30.1, "r2SCAN+rVV10": 33.9}}, "cut": {"bonds_broken_in_the_cell": "8 Si–Si of 2.36 Å", "outermost_atoms": "4 Si on both faces", "gap_between_its_atomic_planes_ang": 1.36}, "perfect_crystal_r2SCAN": {"space_group": "Fd-3m (227)", "conventional_cell_to_which_the_indices_refer": {"a_ang": 5.44}, "gap_eV": 0.8, "atoms": [{"element": "Si", "neighbours_ang": "4 Si at 2.356", "bader_charge_e": 0.0}]}, "guest_in_the_crystal_r2SCAN": {"distance_from_the_cut's_middle_ang": 0.69, "neighbours_ang": "4 Si at 2.426", "bader_charge_e": -1.08, "expansion_along_the_normal_ang": -0.01, "gap_eV": 0.0, "starts_on_the_coarser_mesh": [{"start": "one of the search's", "ended": "as the one given"}, {"start": "a shake of the best", "energy_eV": 0.0}], "structure": {"cell_ang": [[7.693, 0.0, 0.0], [0.0, 7.693, 0.0], [-1.923, -1.923, 19.026]], "atoms_ang": ["Si -0.059 1.919 0.720", "Si 3.841 3.860 2.048", "Si 1.924 3.845 3.407", "Si 5.770 5.770 4.754", "Si 3.848 5.769 6.116", "Si 7.693 7.693 7.476", "Si 5.770 7.694 8.834", "Si 9.617 9.617 10.191", "Si 7.693 9.618 11.548", "Si 11.540 11.540 12.913", "Si 9.611 11.542 14.270", "Si 13.450 13.469 15.619", "Si 11.540 13.455 16.987", "Si -0.008 5.769 0.680", "Si 3.840 7.683 2.046", "Si 1.923 7.695 3.407", "Si 5.770 9.616 4.760", "Si 3.848 9.616 6.119", "Si 7.692 11.542 7.475", "Si 5.770 11.540 8.833", "Si 9.618 13.463 10.192", "Si 7.694 13.462 11.548", "Si 11.540 15.387 12.906", "Si 9.615 15.387 14.260", "Si 13.453 17.303 15.621", "Si 11.541 17.318 16.986", "Si 15.387 19.233 18.374", "Si 3.905 1.927 0.720", "Si 7.700 3.857 2.046", "Si 5.772 3.841 3.397", "Si 9.616 5.770 4.761", "Si 7.691 5.771 6.116", "Si 11.541 7.692 7.475", "Si 9.617 7.693 8.833", "Si 13.462 9.617 10.192", "Si 11.539 9.619 11.551", "Si 15.387 11.540 12.907", "Si 13.469 11.538 14.270", "Si 17.320 13.470 15.621", "Si 15.383 13.405 16.947", "Si 19.233 15.387 18.319", "Si 3.855 5.770 0.680", "Si 7.698 7.679 2.048", "Si 5.768 7.699 3.397", "Si 9.616 9.617 4.765", "Si 7.692 9.617 6.119", "Si 11.540 11.540 7.475", "Si 9.616 11.540 8.833", "Si 13.463 13.463 10.192", "Si 11.541 13.462 11.551", "Si 15.387 15.387 12.902", "Si 13.465 15.386 14.260", "Si 17.324 17.305 15.618", "Si 15.391 17.369 16.947", "Si 19.233 19.233 18.346", "As 15.386 15.387 18.346"]}}, "guest_on_a_face_r2SCAN": {"face": "upper", "height_over_the_host's_outermost_atom_ang": 0.05, "neighbours_ang": "3 Si at 2.429", "bader_charge_e": -0.7, "moment_muB": 0.01, "slab_gap_eV": 0.24, "ionisation_energy_of_the_highest_filled_level_which_may_be_a_surface_state_eV": 5.2, "moment_muB_per_cell": 1.0, "starts_on_the_coarser_mesh": [{"start": "one of the search's", "energy_eV": 0.16, "face": "upper", "height_over_the_host's_outermost_atom_ang": 0.01, "neighbours_ang": "1 Si at 2.398, 2 Si at 2.440"}, {"start": "a trial of moments", "ended": "as the one given"}, {"start": "a shake of the best", "energy_eV": 0.0}], "structure": {"cell_ang": [[7.693, 0.0, 0.0], [0.0, 7.693, 0.0], [0.0, 0.0, 30.2]], "atoms_ang": ["Si -0.990 1.923 6.838", "Si 3.957 3.742 7.573", "Si 1.924 3.847 8.820", "Si 5.802 5.770 10.438", "Si 3.828 5.770 11.690", "Si 7.693 7.693 13.050", "Si 5.770 7.693 14.410", "Si 9.617 9.617 15.770", "Si 7.693 9.617 17.130", "Si 11.571 11.540 18.498", "Si 9.605 11.540 19.765", "Si 13.474 13.474 21.361", "Si 11.416 13.504 22.574", "Si -0.632 5.770 6.125", "Si 3.957 7.798 7.573", "Si 1.925 7.693 8.820", "Si 5.739 9.617 10.438", "Si 3.779 9.617 11.693", "Si 7.693 11.540 13.050", "Si 5.770 11.540 14.410", "Si 9.617 13.463 15.770", "Si 7.693 13.463 17.130", "Si 11.597 15.387 18.477", "Si 9.636 15.387 19.723", "Si 13.474 17.299 21.361", "Si 11.416 17.270 22.574", "Si 15.937 19.233 23.954", "Si 4.481 1.923 6.125", "Si 7.586 3.951 7.574", "Si 5.771 3.847 9.110", "Si 9.646 5.770 10.228", "Si 7.762 5.770 11.693", "Si 11.540 7.693 13.050", "Si 9.617 7.693 14.410", "Si 13.463 9.617 15.770", "Si 11.540 9.617 17.130", "Si 15.338 11.540 18.495", "Si 13.451 11.540 19.960", "Si 17.277 13.481 21.059", "Si 15.518 13.452 22.593", "Si 18.327 15.387 23.729", "Si 4.839 5.770 6.838", "Si 7.586 7.589 7.573", "Si 5.771 7.693 9.110", "Si 9.589 9.616 10.228", "Si 7.714 9.617 11.690", "Si 11.540 11.540 13.050", "Si 9.617 11.540 14.410", "Si 13.463 13.463 15.770", "Si 11.540 13.463 17.130", "Si 15.353 15.387 18.484", "Si 13.469 15.387 19.943", "Si 17.276 17.292 21.059", "Si 15.518 17.321 22.593", "Si 18.146 19.233 23.346", "As 15.918 15.387 24.009"]}}, "clean_slab_r2SCAN": {"slab_gap_eV": 0.26, "ionisation_energy_of_the_highest_filled_level_which_may_be_a_surface_state_eV": 5.23, "largest_move_from_the_crystal's_sites_ang": 1.15, "gain_over_the_plane's_own_cell_by_reconstructing_J_per_m2": 1.78}, "rigid_opening_with_guests_r2SCAN": {"columns": ["opening_ang", "energy_J_per_m2", "traction_GPa", "gap_eV", "largest_moment_muB"], "rows": ["0 | 0.0 | -0.3 | 0.0 | –", "0.25 | 0.248 | 19.0 | 0.0 | –", "0.45 | 0.733 | 28.7 | 0.0 | –", "0.65 | 1.353 | 31.4 | 0.0 | –", "0.9 | 2.095 | 26.5 | 0.0 | –", "1.4 | 3.137 | 15.0 | 0.0 | 0.07", "2.2 | 3.893 | 5.03 | 0.0 | 0.17", "apart | 4.259 | – | 0.0 | 0.23"]}, "rigid_opening_clean_r2SCAN": {"columns": ["opening_ang", "energy_J_per_m2", "traction_GPa", "gap_eV"], "rows": ["0 | 0.0 | 0.0 | 0.78", "0.25 | 0.279 | 21.0 | 0.52", "0.45 | 0.817 | 31.7 | 0.14", "0.59 | 1.286 | 33.8 | 0.0", "0.65 | 1.487 | 33.5 | 0.0", "0.9 | 2.298 | 28.2 | 0.0", "1.4 | 3.482 | 18.0 | 0.0", "2.2 | 4.394 | 6.51 | 0.0", "apart | 4.877 | – | 0.0"]}, "notes_on_the_results": {"doubts": ["From either of two starts, a single point for PBEsol's value kept under half the moments of the state that it repeats, so it may be another magnetic state's."]}, "run_times": ["r²SCAN relaxation of the crystal, in VASP (2 atoms): 70 s on 16 vCPUs (AMD EPYC).", "a search of cuts and their faces on the learned potential PET-MAD (14 atoms): 93 s on 16 vCPUs (AMD EPYC).", "r²SCAN relaxation of a slab, in VASP (14 atoms): 105 s on 16 vCPUs (AMD EPYC).", "r²SCAN trial of moments, in VASP (14 atoms): 1,219 s on 16 vCPUs (AMD EPYC).", "r²SCAN relaxation of a slab, from a shake, in VASP (14 atoms): 1,019 s on 16 vCPUs (AMD EPYC).", "a search of faces in a wider cell on the learned potential PET-MAD (56 atoms): 980 s on 16 vCPUs (AMD EPYC).", "r²SCAN relaxation of a slab, in VASP, 4 runs (56 atoms): 615 to 2,619 s each on 32 vCPUs (AMD EPYC).", "r²SCAN trial of moments, in VASP, 2 runs (56 atoms): 595 to 1,491 s each on 32 vCPUs (AMD EPYC, Intel Xeon).", "r²SCAN relaxation of a slab, from a shake, in VASP, 2 runs (56 atoms): 743 to 3,707 s each on 32 vCPUs (AMD EPYC).", "a search of a guest's sites on the learned potential PET-MAD (56 atoms): 222 s on 16 vCPUs (AMD EPYC).", "r²SCAN single point of the closed cell, in VASP, 5 runs (56 atoms): 141 to 607 s each on 32 vCPUs (AMD EPYC).", "r²SCAN single point of a slab, in VASP, 6 runs (56 atoms): 404 to 7,747 s each on 32 vCPUs (AMD EPYC, Intel Xeon).", "r²SCAN single point of a partly opened cut, in VASP, 13 runs (56 atoms): 449 to 7,970 s each on 32 vCPUs (AMD EPYC, Intel Xeon).", "PBEsol relaxation of the crystal, in VASP (2 atoms): 32 s on 16 vCPUs (AMD EPYC).", "PBEsol single point of the closed cell, in VASP, 2 runs (56 atoms): 166 to 327 s each on 32 vCPUs (AMD EPYC, Intel Xeon).", "PBEsol single point of a slab, in VASP, 5 runs (56 atoms): 249 to 1,515 s each on 32 vCPUs (AMD EPYC, Intel Xeon).", "PBEsol single point of a partly opened cut, in VASP, 2 runs (56 atoms): 215 to 467 s each on 32 vCPUs (AMD EPYC, Intel Xeon).", "r²SCAN+rVV10 single point of the closed cell, in VASP, 2 runs (56 atoms): 300 to 685 s each on 32 vCPUs (AMD EPYC, Intel Xeon).", "r²SCAN+rVV10 single point of a slab, in VASP, 4 runs (56 atoms): 581 to 4,395 s each on 32 vCPUs (AMD EPYC, Intel Xeon).", "r²SCAN+rVV10 single point of a partly opened cut, in VASP, 2 runs (56 atoms): 1,152 to 1,663 s each on 32 vCPUs (AMD EPYC, Intel Xeon).", "HSE06 single point of the closed cell, in VASP, 2 runs (56 atoms): 695 to 1,057 s each on 32 vCPUs (AMD EPYC).", "HSE06 single point of a slab, in VASP, 2 runs (56 atoms): 1,067 to 4,461 s each on 32 vCPUs (AMD EPYC, Intel Xeon).", "r²SCAN relaxation of the crystal with its guest, in VASP (56 atoms): 656 s on 32 vCPUs (AMD EPYC).", "r²SCAN relaxation of the crystal with its guest, from a shake, in VASP (56 atoms): 1,010 s on 32 vCPUs (AMD EPYC)."]}